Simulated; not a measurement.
{"formula": "K6BaO4", "space_group": "P6_3mc", "property": "band gap", "method": {"name": "HSE06, without phonons or spin–orbit coupling, but for the values that name the coupling", "program": "dft", "known_error": "In our tests on 150 semiconductors to which it gave 1 to 4 eV, HSE06 missed the measured gap by 0.3 eV on average, and was up to about 1 eV too narrow in ionic ones."}, "values": {"band_gap_eV": 3.14, "gap_type": "indirect", "valence_top_at": "H", "conduction_bottom_at": "Γ", "least_direct_gap_eV": 3.27, "least_direct_gap_at": "Γ", "band_gap_with_spin_orbit_eV": 3.1}, "structure": {"cell": {"a": 9.074, "c": 6.768}, "sites": [["K", "6c", 0.1358, 0.8642, 0], ["K", "6c", 0.461, 0.539, 0.3282], ["Ba", "2b", "1/3", "2/3", 0.7287], ["O", "2b", "1/3", "2/3", 0.0926], ["O", "6c", 0.1833, 0.8167, 0.6028]], "relaxed_in": "r²SCAN", "starting_structure": "a guess, made by putting other elements into another crystal's structure, and relaxing or resizing it with learned potentials"}, "ground_state": {"method": "r²SCAN", "program": "dft", "energy_above_hull_meV_per_atom": 32, "band_gap_eV": 2.31, "magnetic_order": "none"}, "notes_on_the_results": {"notes": ["The gap with spin–orbit coupling is HSE06's, less the 0.04 eV that the coupling takes from the gap in r²SCAN on this structure.", "The remaining notes are on the crystal's structure and ground state.", "Another structure of this formula, one built by analogy in space group P4_2/nmc, lies 32 meV per atom below the crystal."]}, "run_times": {"this_property": ["HSE06 single point with band energies (22 atoms, 36 k-points, bands at 2 k-points): 80 s on 16 vCPUs (Intel Xeon).", "r²SCAN+SOC single point with band energies (22 atoms, 36 k-points, with a search for the band edges over many further k-points): 97 s on 16 vCPUs (Intel Xeon).", "Together these used 47 vCPU-minutes.", "Of these, the runs added for a study of the band edges with spin–orbit coupling (methods run: r²SCAN+SOC) used 26 vCPU-minutes.", "A calculation may also rest on runs that weren't added for it."]}}